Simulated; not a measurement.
{"material": "P4₁2₁2 TeO₂(100) on P2/c ScTaO₄(010)", "family": "junctions of semiconductors and insulators", "design": {"substrate": "ScTaO4", "film": "TeO2", "fit": 1}, "method": "One abrupt interface between two stoichiometric slabs in vacuum, at 0 K, with the film strained to the substrate. Indices are on the axes of each space group's standard setting. Each crystal was relaxed beforehand in r²SCAN+rVV10 in VASP. The learned potential PET-MAD ranked its faces and endings, and with D3 chose the arrangement, and but for magnetic metals and some other magnets set the film's thinning and inner displacements and each slab's far face, which DFT holds as they are. r²SCAN+rVV10 in our DFT code (PAW, 480 eV, dipole correction) relaxed up to 6 Å on each side of the interface, and the same atoms of each slab alone, for up to three pairs of endings. The values are those of the pair with the highest work of separation less the cost of its two cuts, which is the potential's less what the bare slabs gain in DFT. Band edges are those of the unstrained bulk crystals in HSE06, plus any spin–orbit shift from r²SCAN in VASP, lined up by the atoms' potentials in each slab's middle, and followed to the interface along any field there.", "check_against_measurements": {"summary": "The valence offsets were compared with published measurements on 103 pairs, whatever face was measured, and the conduction offsets on 40, many of them derived from measured gaps. They were 0.91 and 0.93 eV off (root mean square). Half of the valence offsets were within 0.38 eV, but 19 missed by over 1 eV, and the worst by 3.9 eV. Sorted afterwards, those with a face that is said to be made neutral by a partly filled plane, or with a warning of a field, did no better than predicting no change, and those with a gap of over 6 eV were about 1.2 eV off. The work and the dipole are unchecked. About a fifth of the library was added after this comparison: most of its magnets, ordered alloys and semimetals, every crystal of over 24 atoms, and those with Pr, Nd or a noble gas.", "properties": {"valence offset": {"bar": "missed, with a mean error in a change of 0.92 eV, against a bar of 0.35 and 1.76 for predicting no change", "least_change_taken_as_resolved": "0.95 eV"}, "conduction offset": {"bar": "missed, with a mean error in a change of 0.70 eV, against a bar of 0.35 and 1.42 for predicting no change", "least_change_taken_as_resolved": "0.95 eV"}}}, "warnings": ["Nothing tests how far the two crystals would react in time, or whether this interface could be grown. Other faces, endings or oxygen contents can give very different values."], "caution": "Some of these results are doubtful; see the notes after them.", "substrate": {"formula": "ScTaO4", "space_group": "P2/c", "lattice_lengths_A": [4.803, 5.675, 5.108], "face": "(010)", "cells_in_the_ending": 1, "outer_planes_before_relaxing": "O₂, Sc at 0.4 Å, Ta at 1.2 Å, O₂ at 1.6 Å", "on_the_relaxed_bare_face": "each element's outermost atom lies at a depth of 0.0 Å for O, 0.6 Å for Sc and 1.1 Å for Ta", "hse06_gap_eV": 5.79, "r2scan_rvv10_gap_without_spin_orbit_coupling_eV": 4.66, "spin_orbit_coupling_included": true, "bare_ionisation_energy_eV": 8.11, "bare_electron_affinity_eV": 2.32}, "film": {"formula": "TeO2", "space_group": "P4_12_12", "lattice_lengths_A": [4.776, 4.776, 7.6], "face": "(100)", "cells_in_the_ending": 1, "outer_planes_before_relaxing": "Te, O at 0.5 Å, O₂ at 1.1 Å, O at 1.6 Å (the cut goes through a plane of Te₂, and leaves it partly filled, with Te)", "on_the_relaxed_bare_face": "each element's outermost atom lies at a depth of 0.0 Å for Te and 0.2 Å for O", "note": "The lattice lengths are the unstrained crystal's, and the bare levels the strained film's.", "hse06_gap_eV": 4.13, "r2scan_rvv10_gap_without_spin_orbit_coupling_eV": 3.46, "spin_orbit_coupling_included": true, "bare_ionisation_energy_eV": 6.62, "bare_electron_affinity_eV": 2.49}, "fit": "2 cells of TeO₂(100) on 3 of ScTaO₄(010), with [010] along [100], in 73.6 Å² and 240 atoms; the film is strained by +2.0% and −0.6% in the plane and −0.6% along its normal", "values": {"valence_offset_eV": 1.06, "conduction_offset_eV": -0.6, "work_of_separation_J_per_m2": 0.56, "shortest_distance_across_A": 2.13, "interface_dipole_eV": -0.43, "alignment": "straddling (type I), with the lower conduction edge in TeO₂ and the higher valence edge in TeO₂"}, "standard_errors": {}, "definitions": {"valence_offset_eV": "The film's valence edge less the substrate's.", "conduction_offset_eV": "The film's conduction edge less the substrate's.", "work_of_separation_J_per_m2": "The energy to part the interface into two relaxed slabs, with the film still strained.", "shortest_distance_across_A": "The shortest distance between an atom of the substrate and one of the film.", "interface_dipole_eV": "How far joining raises the film's levels against the substrate's, from where a common vacuum level puts them."}, "search": ["the learned potential PET-MAD, with D3's dispersion, relaxed 32 placings, and has a work of separation of 0.57 J/m² for this one", "ScTaO₄ ends, before relaxing and in one cell of its face, in O₂, Sc at 0.4 Å, Ta at 1.2 Å, O₂ at 1.6 Å", "TeO₂ ends, before relaxing and in one cell of its face, in Te, O at 0.5 Å, O₂ at 1.1 Å, O at 1.6 Å (the cut goes through a plane of Te₂, and leaves it partly filled, with Te)", "TeO₂ is chiral, and the search may have laid it in either hand"], "other_endings": [], "bonding": "shortest distance across 2.13 Å (O–Sc, the film's atom first); contacts within 1.17 times their covalent radii and 0.7 Å of both atoms' shortest: O–Sc 2.7 per nm² at 2.13–2.18 Å, Te–O 1.4 per nm² at 2.38 Å", "structure": {"cell_A": [[4.803, 0.0, 0.0], [0.39, 15.32, 0.0], [0.0, 0.0, 56.0]], "symbols": "O O Sc Ta O O O O Ta Sc O O O O Sc Ta O O O O Ta Sc O O O O Sc Ta O O O O Ta Sc O O O O Sc Ta O O O O Ta Sc O O O O Sc Ta O O O O Ta Sc O O O O Sc Ta O O O O Ta Sc O O O O Sc Ta O O O O Ta Sc O O O O Sc Ta O O O O Ta Sc O O O O Sc Ta O O O O Ta Sc O O O O Sc Ta O O O O Ta Sc O O O O Sc Ta O O O O Ta Sc O O O O Sc Ta O O O O Ta Sc O O Te O O O O Te Te O O O O Te Te O O O O Te Te O O O O Te Te O O O O Te Te O O O O Te Te O O O O Te Te O O O O Te Te O O O O Te Te O O O O Te Te O O O O Te Te O O O O Te Te O O O O Te Te O O O O Te Te O O O O Te Te O O O O Te", "substrate_atoms": 144, "positions_from_the_learned_potential_A": [[1.29, 2.29, 7.07], [3.56, 0.28, 7.07], [4.89, 3.84, 7.68], [2.42, 1.28, 8.16], [1.44, 4.84, 8.7], [3.54, 2.83, 8.69], [3.47, 0.29, 9.85], [1.39, 2.27, 9.85], [2.5, 3.83, 10.31], [0.03, 1.28, 11.07], [3.74, 3.02, 11.46], [1.25, 4.64, 11.46], [1.19, 2.07, 12.74], [3.68, 0.48, 12.74], [4.9, 3.83, 13.1], [2.43, 1.28, 13.92], [1.48, 4.78, 14.33], [3.52, 2.88, 14.33], [3.46, 0.33, 15.53], [1.41, 2.23, 15.53], [2.5, 3.83, 15.93], [4.84, 1.28, 16.76], [3.75, 3.04, 17.11], [1.25, 4.62, 17.11], [1.19, 2.07, 18.42], [3.68, 0.48, 18.42], [4.9, 3.83, 18.77], [2.43, 1.28, 19.6], [1.48, 4.78, 20.0], [3.52, 2.88, 20.0], [3.46, 0.33, 21.2], [1.41, 2.23, 21.2], [2.5, 3.83, 21.61], [4.84, 1.28, 22.43], [3.75, 3.04, 22.79], [1.25, 4.62, 22.79], [1.21, 2.1, 24.02], [3.68, 0.46, 24.04], [0.14, 3.85, 24.43], [2.42, 1.26, 25.19], [1.6, 4.75, 25.63], [3.65, 2.79, 25.67], [3.45, 0.26, 26.78], [1.44, 2.28, 26.76], [2.64, 3.87, 27.19], [0.04, 1.27, 27.71], [3.63, 2.79, 28.45], [1.49, 4.67, 28.43], [1.42, 7.39, 7.07], [3.69, 5.39, 7.07], [5.02, 8.94, 7.68], [2.55, 6.39, 8.16], [1.57, 9.95, 8.7], [3.67, 7.94, 8.69], [3.6, 5.4, 9.85], [1.52, 7.38, 9.85], [2.63, 8.94, 10.31], [0.16, 6.38, 11.07], [3.87, 8.13, 11.46], [1.38, 9.74, 11.46], [1.32, 7.18, 12.74], [3.81, 5.59, 12.74], [5.03, 8.94, 13.1], [2.56, 6.38, 13.92], [1.61, 9.89, 14.33], [3.65, 7.99, 14.33], [3.59, 5.43, 15.53], [1.54, 7.33, 15.53], [2.63, 8.94, 15.93], [4.97, 6.38, 16.76], [3.88, 8.14, 17.11], [1.38, 9.73, 17.11], [1.32, 7.18, 18.42], [3.81, 5.59, 18.42], [5.03, 8.94, 18.77], [2.56, 6.38, 19.6], [1.61, 9.89, 20.0], [3.65, 7.99, 20.0], [3.59, 5.43, 21.2], [1.54, 7.33, 21.2], [2.63, 8.94, 21.61], [4.97, 6.38, 22.43], [3.88, 8.14, 22.79], [1.38, 9.73, 22.79], [1.33, 7.18, 24.12], [3.84, 5.6, 24.12], [0.23, 8.95, 24.45], [2.6, 6.43, 25.29], [1.57, 9.89, 25.69], [3.63, 8.03, 25.67], [3.76, 5.43, 26.94], [1.54, 7.25, 26.99], [2.63, 8.87, 27.37], [0.24, 6.4, 28.39], [3.8, 8.02, 28.5], [1.46, 9.82, 28.46], [1.55, 12.5, 7.07], [3.82, 10.49, 7.07], [5.15, 14.05, 7.68], [2.68, 11.5, 8.16], [1.7, 15.06, 8.7], [3.8, 13.04, 8.69], [3.73, 10.51, 9.85], [1.65, 12.48, 9.85], [2.76, 14.04, 10.31], [0.29, 11.49, 11.07], [4.0, 13.24, 11.46], [1.51, 14.85, 11.46], [1.45, 12.29, 12.74], [3.94, 10.7, 12.74], [5.16, 14.04, 13.1], [2.69, 11.49, 13.92], [1.74, 14.99, 14.33], [3.78, 13.09, 14.33], [3.72, 10.54, 15.53], [1.67, 12.44, 15.53], [2.76, 14.04, 15.93], [5.1, 11.49, 16.76], [4.01, 13.25, 17.11], [1.51, 14.84, 17.11], [1.45, 12.29, 18.42], [3.94, 10.7, 18.42], [5.16, 14.04, 18.77], [2.69, 11.49, 19.6], [1.74, 14.99, 20.0], [3.78, 13.09, 20.0], [3.72, 10.54, 21.2], [1.67, 12.44, 21.2], [2.76, 14.04, 21.61], [5.1, 11.49, 22.43], [4.01, 13.25, 22.79], [1.51, 14.84, 22.79], [1.42, 12.27, 24.09], [3.92, 10.69, 24.1], [5.12, 14.02, 24.45], [2.67, 11.46, 25.27], [1.66, 15.07, 25.64], [3.71, 13.09, 25.65], [3.68, 10.54, 26.93], [1.56, 12.48, 26.87], [2.67, 14.06, 27.3], [5.09, 11.45, 28.0], [3.78, 13.1, 28.44], [1.55, 15.07, 28.39], [2.23, 0.08, 48.93], [0.88, 8.79, 48.81], [4.27, 11.18, 48.0], [2.06, 13.82, 48.12], [3.36, 8.39, 47.38], [4.81, 9.75, 47.02], [0.4, 13.33, 46.74], [1.48, 11.89, 46.16], [3.41, 10.09, 45.51], [1.03, 14.74, 45.61], [3.89, 12.95, 45.14], [2.77, 11.55, 44.5], [2.21, 0.04, 44.34], [1.31, 9.15, 43.81], [4.36, 11.13, 43.19], [2.09, 13.97, 43.14], [3.76, 8.21, 42.7], [4.88, 9.64, 42.14], [0.43, 13.49, 41.91], [1.48, 12.01, 41.36], [3.3, 10.09, 40.82], [0.97, 14.92, 40.78], [3.88, 13.02, 40.34], [2.78, 11.58, 39.76], [2.24, 0.07, 39.54], [1.37, 9.21, 39.0], [4.36, 11.13, 38.44], [2.09, 13.97, 38.4], [3.76, 8.21, 37.96], [4.88, 9.64, 37.39], [0.43, 13.49, 37.16], [1.48, 12.01, 36.62], [3.3, 10.09, 36.08], [0.97, 14.92, 36.04], [3.9, 12.99, 35.57], [2.8, 11.56, 34.99], [2.37, 0.13, 34.92], [1.31, 9.23, 34.14], [4.44, 11.13, 33.72], [2.06, 14.05, 33.74], [3.76, 8.16, 33.13], [4.76, 9.66, 32.57], [1.0, 13.79, 32.15], [2.68, 13.09, 31.39], [2.89, 10.24, 31.69], [0.69, 0.08, 31.32], [4.79, 11.48, 30.16], [2.91, 11.51, 30.28], [2.43, 7.74, 48.93], [0.69, 1.13, 48.81], [4.08, 3.52, 48.0], [1.86, 6.16, 48.12], [3.16, 0.73, 47.38], [4.62, 2.09, 47.02], [0.21, 5.67, 46.74], [1.28, 4.23, 46.16], [3.21, 2.43, 45.51], [0.83, 7.08, 45.61], [3.69, 5.29, 45.14], [2.58, 3.89, 44.5], [2.41, 7.7, 44.34], [1.12, 1.49, 43.81], [4.16, 3.47, 43.19], [1.89, 6.31, 43.14], [3.57, 0.55, 42.7], [4.68, 1.98, 42.14], [0.23, 5.83, 41.91], [1.29, 4.35, 41.36], [3.1, 2.43, 40.82], [0.78, 7.26, 40.78], [3.68, 5.36, 40.34], [2.58, 3.92, 39.76], [2.43, 7.73, 39.54], [1.18, 1.55, 39.0], [4.16, 3.47, 38.44], [1.89, 6.31, 38.4], [3.57, 0.55, 37.96], [4.68, 1.98, 37.39], [0.23, 5.83, 37.16], [1.29, 4.35, 36.62], [3.1, 2.43, 36.08], [0.78, 7.26, 36.04], [3.69, 5.33, 35.55], [2.59, 3.91, 34.96], [2.31, 7.69, 34.6], [1.35, 1.56, 34.27], [4.14, 3.37, 33.74], [1.63, 6.47, 33.33], [3.8, 0.39, 33.44], [4.74, 1.88, 32.66], [0.16, 5.77, 31.94], [1.46, 4.33, 31.92], [3.1, 2.06, 31.49], [0.75, 6.68, 30.43], [3.81, 4.69, 30.42], [2.39, 3.44, 30.39]], "relaxed_positions_A": [[1.29, 2.29, 7.07], [3.56, 0.28, 7.07], [4.89, 3.84, 7.68], [2.42, 1.28, 8.16], [1.44, 4.84, 8.7], [3.54, 2.83, 8.69], [3.47, 0.29, 9.85], [1.39, 2.27, 9.85], [2.5, 3.83, 10.31], [0.03, 1.28, 11.07], [3.74, 3.02, 11.46], [1.25, 4.64, 11.46], [1.19, 2.07, 12.74], [3.68, 0.48, 12.74], [4.9, 3.83, 13.1], [2.43, 1.28, 13.92], [1.48, 4.78, 14.33], [3.52, 2.88, 14.33], [3.46, 0.33, 15.53], [1.41, 2.23, 15.53], [2.5, 3.83, 15.93], [4.84, 1.28, 16.76], [3.75, 3.04, 17.11], [1.25, 4.62, 17.11], [1.19, 2.07, 18.42], [3.68, 0.48, 18.42], [4.9, 3.83, 18.77], [2.43, 1.28, 19.6], [1.48, 4.78, 20.0], [3.52, 2.88, 20.0], [3.46, 0.33, 21.2], [1.41, 2.23, 21.2], [2.5, 3.83, 21.61], [4.84, 1.28, 22.43], [3.75, 3.04, 22.79], [1.25, 4.62, 22.79], [1.21, 2.1, 24.03], [3.68, 0.47, 24.05], [0.14, 3.85, 24.44], [2.43, 1.27, 25.2], [1.59, 4.75, 25.63], [3.63, 2.81, 25.67], [3.46, 0.27, 26.79], [1.44, 2.27, 26.78], [2.62, 3.88, 27.2], [0.05, 1.26, 27.76], [3.61, 2.79, 28.46], [1.46, 4.66, 28.43], [1.42, 7.39, 7.07], [3.69, 5.39, 7.07], [5.02, 8.94, 7.68], [2.55, 6.39, 8.16], [1.57, 9.95, 8.7], [3.67, 7.94, 8.69], [3.6, 5.4, 9.85], [1.52, 7.38, 9.85], [2.63, 8.94, 10.31], [0.16, 6.38, 11.07], [3.87, 8.13, 11.46], [1.38, 9.74, 11.46], [1.32, 7.18, 12.74], [3.81, 5.59, 12.74], [5.03, 8.94, 13.1], [2.56, 6.38, 13.92], [1.61, 9.89, 14.33], [3.65, 7.99, 14.33], [3.59, 5.43, 15.53], [1.54, 7.33, 15.53], [2.63, 8.94, 15.93], [4.97, 6.38, 16.76], [3.88, 8.14, 17.11], [1.38, 9.73, 17.11], [1.32, 7.18, 18.42], [3.81, 5.59, 18.42], [5.03, 8.94, 18.77], [2.56, 6.38, 19.6], [1.61, 9.89, 20.0], [3.65, 7.99, 20.0], [3.59, 5.43, 21.2], [1.54, 7.33, 21.2], [2.63, 8.94, 21.61], [4.97, 6.38, 22.43], [3.88, 8.14, 22.79], [1.38, 9.73, 22.79], [1.33, 7.18, 24.12], [3.84, 5.61, 24.13], [0.23, 8.95, 24.45], [2.59, 6.43, 25.3], [1.57, 9.88, 25.69], [3.63, 8.03, 25.67], [3.75, 5.44, 26.96], [1.53, 7.25, 26.99], [2.62, 8.88, 27.37], [0.23, 6.4, 28.41], [3.79, 8.02, 28.5], [1.46, 9.82, 28.46], [1.55, 12.5, 7.07], [3.82, 10.49, 7.07], [5.15, 14.05, 7.68], [2.68, 11.5, 8.16], [1.7, 15.06, 8.7], [3.8, 13.04, 8.69], [3.73, 10.51, 9.85], [1.65, 12.48, 9.85], [2.76, 14.04, 10.31], [0.29, 11.49, 11.07], [4.0, 13.24, 11.46], [1.51, 14.85, 11.46], [1.45, 12.29, 12.74], [3.94, 10.7, 12.74], [5.16, 14.04, 13.1], [2.69, 11.49, 13.92], [1.74, 14.99, 14.33], [3.78, 13.09, 14.33], [3.72, 10.54, 15.53], [1.67, 12.44, 15.53], [2.76, 14.04, 15.93], [5.1, 11.49, 16.76], [4.01, 13.25, 17.11], [1.51, 14.84, 17.11], [1.45, 12.29, 18.42], [3.94, 10.7, 18.42], [5.16, 14.04, 18.77], [2.69, 11.49, 19.6], [1.74, 14.99, 20.0], [3.78, 13.09, 20.0], [3.72, 10.54, 21.2], [1.67, 12.44, 21.2], [2.76, 14.04, 21.61], [5.1, 11.49, 22.43], [4.01, 13.25, 22.79], [1.51, 14.84, 22.79], [1.42, 12.27, 24.09], [3.92, 10.69, 24.1], [5.13, 14.02, 24.45], [2.67, 11.46, 25.27], [1.67, 15.06, 25.64], [3.72, 13.09, 25.65], [3.69, 10.54, 26.93], [1.57, 12.48, 26.87], [2.69, 14.06, 27.3], [5.09, 11.45, 28.02], [3.8, 13.12, 28.43], [1.56, 15.05, 28.4], [2.23, 0.08, 48.91], [0.88, 8.78, 48.79], [4.27, 11.18, 47.98], [2.06, 13.81, 48.1], [3.36, 8.39, 47.36], [4.81, 9.75, 47.01], [0.4, 13.32, 46.72], [1.48, 11.89, 46.14], [3.41, 10.08, 45.49], [1.03, 14.73, 45.59], [3.89, 12.94, 45.12], [2.77, 11.54, 44.48], [2.21, 0.03, 44.32], [1.31, 9.14, 43.79], [4.36, 11.12, 43.17], [2.09, 13.96, 43.12], [3.76, 8.2, 42.68], [4.88, 9.63, 42.12], [0.43, 13.48, 41.89], [1.48, 12.0, 41.34], [3.3, 10.09, 40.81], [0.97, 14.91, 40.76], [3.87, 13.01, 40.32], [2.78, 11.57, 39.74], [2.24, 0.06, 39.52], [1.37, 9.2, 38.98], [4.36, 11.12, 38.42], [2.09, 13.96, 38.38], [3.76, 8.2, 37.94], [4.88, 9.63, 37.37], [0.43, 13.48, 37.14], [1.48, 12.0, 36.6], [3.3, 10.09, 36.06], [0.97, 14.91, 36.02], [3.9, 12.98, 35.56], [2.8, 11.56, 34.99], [2.36, 0.13, 34.91], [1.33, 9.21, 34.14], [4.44, 11.11, 33.73], [2.05, 14.06, 33.73], [3.78, 8.15, 33.14], [4.77, 9.64, 32.59], [0.98, 13.78, 32.16], [2.65, 13.06, 31.42], [2.89, 10.23, 31.7], [0.68, 0.06, 31.31], [4.77, 11.47, 30.17], [2.9, 11.49, 30.31], [2.42, 7.74, 48.91], [0.68, 1.12, 48.79], [4.08, 3.52, 47.98], [1.86, 6.15, 48.1], [3.16, 0.73, 47.36], [4.62, 2.09, 47.01], [0.21, 5.66, 46.72], [1.28, 4.22, 46.14], [3.21, 2.42, 45.49], [0.83, 7.07, 45.59], [3.69, 5.28, 45.12], [2.58, 3.88, 44.48], [2.41, 7.69, 44.32], [1.12, 1.48, 43.79], [4.16, 3.46, 43.17], [1.89, 6.3, 43.12], [3.56, 0.54, 42.68], [4.68, 1.97, 42.12], [0.23, 5.82, 41.89], [1.29, 4.34, 41.34], [3.1, 2.43, 40.81], [0.78, 7.25, 40.76], [3.68, 5.35, 40.32], [2.58, 3.91, 39.74], [2.43, 7.72, 39.52], [1.18, 1.54, 38.98], [4.16, 3.46, 38.42], [1.89, 6.3, 38.38], [3.56, 0.54, 37.94], [4.68, 1.97, 37.37], [0.23, 5.82, 37.14], [1.29, 4.34, 36.6], [3.1, 2.43, 36.06], [0.78, 7.25, 36.02], [3.69, 5.32, 35.53], [2.59, 3.89, 34.95], [2.32, 7.68, 34.6], [1.33, 1.55, 34.27], [4.14, 3.36, 33.73], [1.64, 6.48, 33.32], [3.79, 0.41, 33.44], [4.74, 1.88, 32.67], [0.17, 5.77, 31.95], [1.44, 4.33, 31.92], [3.12, 2.09, 31.5], [0.75, 6.68, 30.45], [3.79, 4.71, 30.43], [2.39, 3.44, 30.4]], "largest_force_eV_per_A": 0.036}, "notes_on_the_results": {"warnings": ["TeO₂'s bare levels, and so the dipole, are those of its partly filled plane, and may be far from a real surface's. So may the line-up, where the crystals hardly bond.", "The joined cell has rearranged, moving an atom of O in TeO₂ by 1.9 Å, and another search could end elsewhere.", "The crystals have begun to react or mix, and the values include that. These atoms have lost at least half of their shortest bonds to their own crystal, and are bonded to the other: 1 O of TeO₂ (from Te to Sc)."]}, "run_times": ["structure search with the learned potential PET-MAD and D3 (240 atoms): 723 s on 16 vCPUs (AMD EPYC).", "r²SCAN+rVV10 potentials and edges of a bulk crystal in our DFT code, 2 runs (12 atoms): 5 s each on 16 vCPUs (AMD EPYC).", "HSE06 band edges of a bulk crystal in our DFT code, 2 runs (12 atoms): 10 to 11 s each on 16 vCPUs (AMD EPYC).", "r²SCAN+rVV10 relaxation of a slab in our DFT code, 3 runs (96 to 240 atoms): 87 to 1,196 s each on 16 vCPUs (AMD EPYC).", "r²SCAN+rVV10 single point of a slab in our DFT code, 3 runs (96 to 240 atoms): 81 to 518 s each on 16 vCPUs (AMD EPYC, Intel Xeon)."]}